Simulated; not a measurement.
{"film": "amorphous In₂O₃", "defect": "one H in an oxygen vacancy", "series": "Single H atoms in oxygen vacancies in amorphous In₂O₃, from site to site", "method": "Plane-wave PAW DFT in our DFT code, at the one k-point (¼, ¼, ¼) and at the film's own fixed lattice. r²SCAN found the structures, with the middle of a smooth cutoff at 330 eV in the searches and then at 540 eV. HSE06, DD-PBE0 and HISS are single points at those structures, at 510 eV. DD-PBE0 has 1/ε∞ = 0.243 of exact exchange, by the film's calculated ε∞, and HISS is a double range-separated hybrid. An even number of electrons was relaxed without spin, and then tested for a lower magnetic state in r²SCAN, but in the hybrids only at saddles with a narrow gap. \"HSE06, relaxed\" is no single point, but has each structure converged again in HSE06. At each charge DFT relaxed starting structures about the site, and for a full shell that stayed there a learned potential proposed more. The lowest form at the site was taken, which needn't be the lowest in the cell. Where hops were searched, it then settled, step by step, into any lower minimum that it reaches with its electrons kept, either over less than 0.2 eV or, if that minimum is no hop away, by a way no higher than its lowest hop. Values are for the settled form unless they say otherwise. Only forms with the H on metal were searched, and a hydroxyl beside trapped electrons may lie lower. Further electrons count as the defect's if a metal within 4.2 Å of the H has a good share of them, so their trap may be a new bond beside it. Some starts at −1 moved metals or an O by 1 to 3 Å to make room for one, and how fast such a form arises is unknown. The learned potential followed up only the first round of those starts, and only where that gave a new or lower form. A hop moves an O or H by over 1.5 Å to another site, or changes what an H is bonded to. It keeps any trapped electrons at every minimum and saddle on its way, and in r²SCAN has a barrier back of at least 0.15 eV. Its barrier is r²SCAN's highest saddle over the start, with no zero-point energy or correction for images. Where it has several, those within 0.1 eV of that one were tested too, and some lower ones, as where its prefactor is large. Its rate adds the waiting time over any of them that lengthens the wait by a quarter or more in some method. An untested one may still be the slowest. A rate is along that one way, and counts no time in any minimum but the start. A hop's end may fall further. A single hop may be undone, so these aren't the activation energies of diffusion. Climbing-image nudged elastic bands (NEBs) ran towards the likeliest neighbouring minima. A saddle was sought at each hump, and any that converged was relaxed down both sides, until saddles, or NEBs with no hump, joined the two ends, or a few rounds had run. The lowest hops found are given, with each sort of end in turn. Rates are from harmonic transition-state theory with quantum modes and no thermal expansion, times Skodje and Truhlar's tunnelling factor for a parabolic barrier. A prefactor is one saddle's rate divided by exp(−barrier/kT), so it includes the zero-point energy, which the barrier leaves out. Every method's rate has r²SCAN's prefactor, in which any other mode within 15 cm⁻¹ of zero counts as 15. The modes are the whole cell's, at the lower cutoff. Structures and charges are r²SCAN's. In, Ga and Zn count as bonded to O within 2.65, 2.35 and 2.5 Å, and to H within 2.45, 2.2 and 2.25. A bond to O is broken or made if it passes that by 0.15 Å on both sides. Coordinates are in Å from the O, the vacant site, the H or the middle of two H.", "film's_making": "The film is modelled by 7 cubic, periodic and stoichiometric cells of 180 atoms, with no surface and no hydrogen of their own. A learned potential cooled each from a melt, at 30 K/ps from 1,900 to 700 K, at no pressure. Most compositions were cooled more slowly, but those like this one then tend to crystallise. 5 more of this film's cells were dropped for beginning to crystallise. r²SCAN relaxed the cells to zero pressure, though a cube keeps a shear stress of about 1 GPa, and aged them: it put a vacancy (neutral, and +2) or a proton at each O, or a hydride beside each metal atom, relaxed, undid that and relaxed again, and kept any form that was over 0.04 eV lower with no O–O or metal–metal bond. A wider search can still find lower ones. A sputtered or ALD film isn't made so, and its structure may differ.", "known_errors": "At 34 sites r²SCAN's search was repeated with twice the effort and another seed. Of their 50 lowest barriers, 37 stayed within 0.05 eV. The rest moved by a median of 24%, and three several-fold, mostly as the defect began in another form. At the full cutoff and with opposite finite differences, 12 hops' r²SCAN prefactors moved by 0.08 of a decade (root mean square; 20%), but the harmonic approximation itself wasn't tested. Converged again in cells eight times as large, in r²SCAN at the lower cutoff, 61 barriers moved by 0.10 eV (root mean square; 12% of their mean), and most where the defect rearranges the film widely. Nine more had saddles whose filled level lay over r²SCAN's conduction edge or within 0.3 eV of it, and at least four of those ionised. Even with their electrons kept at the defect, the nine fell by 25% on average (17% in HSE06 at those structures), and two by over 75%. At the same structures, 31 r²SCAN barriers differed in VASP by 0.05 eV (root mean square; 6%). Against the RPA at the same structures, 36 barriers of defects with H were on average 12% lower in r²SCAN, and 7 to 8% in HSE06 and DD-PBE0, while HISS's scattered by 12%. For 24 of bare vacancies, the root mean square difference was 5% in HSE06 and DD-PBE0, 10% in r²SCAN and 14% in HISS.", "lab_check": "We found no measured barrier or rate that is known to be this defect's, so these values are unchecked. Models of films' anneals and transistors' drift that were built on like calculations have missed their tests against measurements.", "cell": {"atoms": "In72 O108", "side_Å": 13.45, "film's_density_g/cm³": 6.77}, "site": "cell 6, site 162 (In4), an O that was chosen at random, apart from its cell's others", "charges": [{"charge": "+1", "start": {"vacant_O_site_in_the_perfect_film": {"its_metals_(and_how_many_O_each_has)": "In at 2.06 Å (5 O), In at 2.13 Å (6 O), In at 2.21 Å (5 O), In at 2.44 Å (6 O)", "Bader_charge_e": -1.27, "electron's_potential_energy_over_the_mean_at_O_eV": -0.27}, "hydrogen_is": "H on metal", "hydrogen": [{"nearest_O_Å": 2.761, "its_metals": "In at 1.83 Å (4 O), In at 2.13 Å (5 O), In at 2.39 Å (4 O)", "Bader_charge_e": -0.45}]}, "search": "36 relaxations at neighbouring places, 26 NEBs and 32 saddles", "hops": [{"hop": "from H on metal to a hydroxyl", "saddles_on_the_way": 1, "H_moves_Å": [2.55], "film's_change": {"furthest_move": "O by 0.58 Å", "move_over_0.5_Å": "1 O", "bonds_made": "1 In–O"}, "saddle": {"its_unstable_mode_moves_most": "H", "hydrogen": [{"nearest_O_Å": 1.539, "its_metals": "In at 1.86 Å (4 O), In at 2.31 Å (4 O)", "Bader_charge_e": -0.04}], "atoms_within_3.5_Å_of_the_moving_H_xyz": "H 0.00 0.00 0.00; O -0.13 -0.96 1.20; In 0.58 0.64 -1.65; In -2.00 -0.08 1.14; O 2.06 1.91 -0.45; O -1.01 -2.55 -0.95; O 0.43 1.46 2.59; O 1.37 -1.16 -2.43; In 0.28 -3.02 0.69; O -3.08 -0.20 -0.67; In 0.96 -0.49 3.00; In -2.37 1.59 -1.79; In 1.07 2.98 1.27", "imaginary_wavenumber_cm⁻¹": 936}, "end": {"hydrogen_is": "a hydroxyl", "hydrogen": [{"nearest_O_Å": 0.97, "next_O_Å": 2.61, "between_those_O_Å": 2.6, "nearest_O's_metals": "In at 2.17 Å (5 O), In at 2.21 Å (5 O), In at 2.21 Å (6 O)", "Bader_charge_e": 0.55}], "trapped_electrons": {"of_the_highest_filled_level": "In with 4 O has 21% (and gains 0.70 e), In with 5 O has 8% (and gains 0.25 e), In with 5 O has 5% (and gains 0.14 e)", "closest_of_those_metals": "In–In at 2.88 Å, against 3.10 in the perfect film"}}, "end_over_the_start_eV": {"r²SCAN": -0.38, "HSE06": -0.4, "DD-PBE0": -0.39, "HISS": -0.18}, "barrier_eV": {"r²SCAN": 0.86, "HSE06": 0.89, "DD-PBE0": 0.9, "HISS": 1.07, "HSE06, relaxed": 0.91}, "barrier's_range_across_methods": {"eV": 0.21, "percent_of_their_mean": 23}, "zero-point_change_eV": -0.05, "rates": {"100 °C": {"prefactor_THz": 43.0, "log10_of_the_rate_per_second": {"r²SCAN": 2.1, "HSE06": 1.6, "DD-PBE0": 1.5, "HISS": -0.8, "HSE06, relaxed": 1.3}, "range_in_decades": 2.9, "H's_rate_over_D's": 2.4}, "250 °C": {"prefactor_THz": 24.0, "log10_of_the_rate_per_second": {"r²SCAN": 5.1, "HSE06": 4.8, "DD-PBE0": 4.7, "HISS": 3.1, "HSE06, relaxed": 4.6}, "range_in_decades": 2.0, "H's_rate_over_D's": 1.8}, "400 °C": {"prefactor_THz": 19.0, "log10_of_the_rate_per_second": {"r²SCAN": 6.9, "HSE06": 6.6, "DD-PBE0": 6.5, "HISS": 5.3, "HSE06, relaxed": 6.4}, "range_in_decades": 1.6, "H's_rate_over_D's": 1.6}}, "notes": ["At the end, relaxing in HSE06 led to another structure, with a move of 0.7 Å, so that has no value."]}, {"hop": "from H on metal to a hydroxyl", "saddles_on_the_way": 1, "H_moves_Å": [2.75], "film's_change": {"furthest_move": "In by 0.52 Å", "move_over_0.5_Å": "1 In", "bonds_made": "1 In–O"}, "saddle": {"its_unstable_mode_moves_most": "H", "hydrogen": [{"nearest_O_Å": 1.645, "its_metals": "In at 1.87 Å (4 O)", "Bader_charge_e": -0.04}], "atoms_within_3.5_Å_of_the_moving_H_xyz": "H 0.00 0.00 0.00; O -0.36 -1.60 -0.12; In 1.18 1.22 -0.78; O 0.42 -0.51 2.27; In -1.30 0.55 2.02; O -2.54 0.46 0.24; O 2.02 -0.54 -1.57; O -0.78 1.07 -2.42; In -1.77 2.18 -0.94; In -2.52 -1.55 -0.38; In 0.87 -2.41 1.59; In 0.88 -2.46 -1.66", "imaginary_wavenumber_cm⁻¹": 1047}, "end": {"hydrogen_is": "a hydroxyl", "hydrogen": [{"nearest_O_Å": 0.969, "next_O_Å": 2.34, "between_those_O_Å": 2.75, "nearest_O's_metals": "In at 2.19 Å (5 O), In at 2.35 Å (5 O), In at 2.53 Å (6 O)", "Bader_charge_e": 0.55}], "trapped_electrons": {"of_the_highest_filled_level": "In with 4 O has 20% (and gains 0.67 e), In with 5 O has 9% (and gains 0.31 e)", "closest_of_those_metals": "In–In at 2.87 Å, against 3.10 in the perfect film"}}, "end_over_the_start_eV": {"r²SCAN": -0.64, "HSE06": -0.58, "DD-PBE0": -0.58, "HISS": -0.27, "HSE06, relaxed": -0.61}, "barrier_eV": {"r²SCAN": 1.22, "HSE06": 1.33, "DD-PBE0": 1.33, "HISS": 1.59, "HSE06, relaxed": 1.35}, "barrier's_range_across_methods": {"eV": 0.37, "percent_of_their_mean": 27}, "zero-point_change_eV": -0.06, "rates": {"100 °C": {"prefactor_THz": 49.0, "log10_of_the_rate_per_second": {"r²SCAN": -2.8, "HSE06": -4.2, "DD-PBE0": -4.2, "HISS": -7.8, "HSE06, relaxed": -4.6}, "range_in_decades": 5.0, "H's_rate_over_D's": 2.6}, "250 °C": {"prefactor_THz": 23.0, "log10_of_the_rate_per_second": {"r²SCAN": 1.6, "HSE06": 0.6, "DD-PBE0": 0.6, "HISS": -2.0, "HSE06, relaxed": 0.3}, "range_in_decades": 3.6, "H's_rate_over_D's": 1.9}, "400 °C": {"prefactor_THz": 17.0, "log10_of_the_rate_per_second": {"r²SCAN": 4.1, "HSE06": 3.3, "DD-PBE0": 3.3, "HISS": 1.3, "HSE06, relaxed": 3.1}, "range_in_decades": 2.8, "H's_rate_over_D's": 1.7}}}, {"hop": "from H on metal to a hydroxyl", "saddles_on_the_way": 2, "H_moves_Å": [2.44], "film's_change": {"furthest_move": "O by 0.62 Å", "move_over_0.5_Å": "1 O and 1 In", "bonds_broken": "4 In–O", "bonds_made": "5 In–O"}, "saddle": {"its_unstable_mode_moves_most": "H", "hydrogen": [{"nearest_O_Å": 1.421, "next_O_Å": 2.48, "between_those_O_Å": 2.95, "nearest_O's_metals": "In at 2.14 Å (5 O), In at 2.15 Å (5 O), In at 2.23 Å (5 O)", "its_metals": "In at 1.91 Å (4 O), In at 2.22 Å (5 O), In at 2.28 Å (5 O)", "Bader_charge_e": -0.02}], "atoms_within_3.5_Å_of_the_moving_H_xyz": "H 0.00 0.00 0.00; O -1.35 -0.37 0.22; In 1.68 0.54 -0.73; In -1.32 1.53 -0.93; In -0.55 -0.16 2.21; O -0.31 0.39 -2.43; O 1.14 -1.32 2.12; O 0.07 -3.04 -0.01; In -1.96 -2.34 -0.35; O 2.46 -1.28 -1.47", "imaginary_wavenumber_cm⁻¹": 1123}, "end": {"hydrogen_is": "a hydroxyl", "hydrogen": [{"nearest_O_Å": 0.98, "next_O_Å": 2.12, "between_those_O_Å": 2.94, "nearest_O's_metals": "In at 2.16 Å (6 O), In at 2.26 Å (5 O), In at 2.53 Å (5 O)", "Bader_charge_e": 0.58}], "trapped_electrons": {"of_the_highest_filled_level": "In with 4 O has 19% (and gains 0.63 e), In with 5 O has 11% (and gains 0.36 e), In with 5 O has 4% (and gains 0.12 e)", "closest_of_those_metals": "In–In at 2.91 Å, against 3.10 in the perfect film"}}, "end_over_the_start_eV": {"r²SCAN": -0.02, "HSE06": -0.08, "DD-PBE0": -0.08, "HISS": 0.14, "HSE06, relaxed": -0.08}, "barrier_eV": {"r²SCAN": 1.24, "HSE06": 1.19, "DD-PBE0": 1.2, "HISS": 1.35, "HSE06, relaxed": 1.17}, "barrier's_range_across_methods": {"eV": 0.18, "percent_of_their_mean": 15}, "zero-point_change_eV": -0.03, "rates": {"100 °C": {"prefactor_THz": 89.0, "log10_of_the_rate_per_second": {"r²SCAN": -2.9, "HSE06": -2.1, "DD-PBE0": -2.3, "HISS": -4.2, "HSE06, relaxed": -1.8}, "range_in_decades": 2.4, "H's_rate_over_D's": 2.8}, "250 °C": {"prefactor_THz": 47.0, "log10_of_the_rate_per_second": {"r²SCAN": 1.7, "HSE06": 2.2, "DD-PBE0": 2.1, "HISS": 0.7, "HSE06, relaxed": 2.4}, "range_in_decades": 1.7, "H's_rate_over_D's": 1.9}, "400 °C": {"prefactor_THz": 37.0, "log10_of_the_rate_per_second": {"r²SCAN": 4.2, "HSE06": 4.7, "DD-PBE0": 4.6, "HISS": 3.5, "HSE06, relaxed": 4.8}, "range_in_decades": 1.3, "H's_rate_over_D's": 1.7}}}]}], "note_on_the_runs": "A run of rough relaxations has up to four, with the time of all and the steps of the longest.", "run_times": ["rough r²SCAN relaxations of a search, in our DFT code, 9 runs (180 atoms): 408 to 624 s each on 8 vCPUs (AMD EPYC).", "rough r²SCAN bands, with their saddles and descents, in our DFT code, 26 runs (180 atoms): 371 to 2,595 s each on 8 vCPUs (AMD EPYC).", "r²SCAN saddle search and single point, in our DFT code, 3 runs (180 atoms): 393 to 495 s each on 8 vCPUs (AMD EPYC).", "single points in HSE06, DD-PBE0, HISS, with the search for lower states, in our DFT code, 6 runs (180 atoms): 51 to 60 s each on one H200.", "HSE06 saddle search and single point, in our DFT code, 3 runs (180 atoms): 31 to 56 s each on one H200.", "r²SCAN relaxation and single point, in our DFT code, 3 runs (180 atoms): 272 to 390 s each on 8 vCPUs (AMD EPYC).", "HSE06 relaxation and single point, in our DFT code, 3 runs (180 atoms): 28 to 34 s each on one H200.", "the whole cell's rough r²SCAN force constants, by finite differences, in our DFT code, 4 runs (180 atoms): 219 to 339 s each on one H200."]}